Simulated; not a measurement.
{"property": "segregation of a dopant, solute or vacancy to a planar fault", "host": "RuAl", "host_structure": "B2", "fault": "antiphase boundary on (1 1 0), with a shift of 1/2[1 -1 1]", "guest": "Zr on a site of Al", "series": ["Guests on sites of Al at the antiphase boundary on (1 1 0), with a shift of 1/2[1 -1 1] in B2 RuAl"], "definition": "A segregation energy is that of the cell with the guest at a site, less that with it at the reference, 11.6 Å from the fault's middle. A negative one means that the fault binds the guest. As the clean fault relaxed, its two sides moved 0.6 Å sideways from the ideal structure's.", "method": "r²SCAN, with plane waves and PAW, in a fixed periodic cell of 132 sites, in which the faults lie 23 Å apart and the guest 8.4 Å from its images. The learned potential PET-MAD, which knows no charge, relaxed 15 starts, with the guest or its neighbours pushed off each site. r²SCAN relaxed every atom, from each ideal site, keeping each start's symmetry. The plane waves faded out smoothly about a cutoff of 450 eV, with Gaussian smearing of 0.2 eV, and energies are taken to zero width. It was relaxed on 3×3×1 k-points, and its energy is on 9×8×2. The DFT code's search for lower electronic states ran on each final structure, on the coarser mesh, and included magnetic ones. PBEsol and RPBE repeated the main sites as single points on r²SCAN's structures, at 360 and 360 eV. The structures were scaled by 0.998 for PBEsol and 1.013 for RPBE, which brings the pure host to that functional's own volume. There is no spin–orbit coupling, and no vibration or temperature. Neighbours are listed out to 3.15 Å, or to 1.22 times the nearest one's distance if that is more.", "known_errors": "These segregation energies haven't been checked against measurements. Wider or longer cells, or denser k-meshes, moved the energies of ten substitutional solutes in nonmagnetic elemental metals by 0.005 eV (5%) on average, and at most by 0.02. Larger cells weren't tried in compounds. A search with three times the starts and no symmetry changed one of 13 cases drawn at random, none of them an interstitial, by over 0.01 eV. That was Ni in TiN, by 0.06, which can leave its site in several directions. A metal's expansion is an estimate, corrected by the finer mesh's stress and a guessed stiffness, and can differ by 0.05 Å from its relaxed structure's.", "segregation_energy_on_the_site_nearest_the_fault's_middle_eV": {"r2SCAN": -0.149, "PBEsol": -0.131, "RPBE": -0.106}, "agreement": "The methods agree on the sign. They span 0.043, or 33% of their mean size.", "sites": [{"height_ang": -1.13, "segregation_energy_eV": {"r2SCAN": -0.149, "PBEsol": -0.131, "RPBE": -0.106}, "r2SCAN": {"without_the_guest": {"neighbours_ang": "2 Ru at 2.525, 2 Ru at 2.578, 2 Ru at 2.598, 1 Ru at 2.761, 2 Al at 2.876, 1 Al at 2.922, 1 Al at 2.974, 2 Al at 2.983"}, "neighbours_ang": "2 Ru at 2.623, 2 Ru at 2.637, 2 Ru at 2.673, 1 Ru at 2.814, 1 Al at 2.906, 1 Al at 2.911, 1 Al at 2.992, 2 Al at 3.008, 1 Al at 3.042", "move_off_the_site_ang": 0.06, "bader_charge_e": 1.51, "segregation_on_the_coarser_mesh_eV": -0.154}}, {"height_ang": -3.19, "segregation_energy_eV": {"r2SCAN": 0.071, "PBEsol": 0.061, "RPBE": 0.057}, "r2SCAN": {"without_the_guest": {"neighbours_ang": "2 Ru at 2.574, 4 Ru at 2.583, 2 Ru at 2.670, 1 Al at 2.922, 1 Al at 2.965, 2 Al at 2.976, 2 Al at 2.983"}, "neighbours_ang": "2 Ru at 2.634, 3 Ru at 2.653, 1 Ru at 2.657, 2 Ru at 2.767, 3 Al at 2.985, 2 Al at 2.998, 1 Al at 3.013", "move_off_the_site_ang": 0.03, "segregation_on_the_coarser_mesh_eV": 0.059}}, {"height_ang": -5.28, "segregation_energy_eV": {"r2SCAN": -0.019}, "r2SCAN": {"without_the_guest": {"neighbours_ang": "4 Ru at 2.583, 4 Ru at 2.588, 1 Al at 2.965, 2 Al at 2.979, 3 Al at 2.984"}, "neighbours_ang": "4 Ru at 2.656, 2 Ru at 2.668, 2 Ru at 2.676, 4 Al at 2.996, 1 Al at 3.002, 1 Al at 3.008", "move_off_the_site_ang": 0.01, "segregation_on_the_coarser_mesh_eV": -0.043}}, {"height_ang": -9.5, "segregation_energy_eV": {"r2SCAN": 0.005}, "r2SCAN": {"without_the_guest": {"neighbours_ang": "8 Ru at 2.583, 4 Al at 2.983, 2 Al at 2.987"}, "neighbours_ang": "4 Ru at 2.659, 3 Ru at 2.668, 1 Ru at 2.672, 2 Al at 2.995, 4 Al at 3.004", "move_off_the_site_ang": 0.0, "bader_charge_e": 1.59, "segregation_on_the_coarser_mesh_eV": -0.003}}, {"height_ang": -11.61, "role": "the reference", "stands_at_eV": 0.0, "r2SCAN": {"without_the_guest": {"neighbours_ang": "8 Ru at 2.584, 6 Al at 2.982"}, "neighbours_ang": "4 Ru at 2.659, 4 Ru at 2.669, 2 Al at 2.994, 4 Al at 3.002", "move_off_the_site_ang": 0.0, "bader_charge_e": 1.59}}], "relaxation_volume_at_the_reference_from_the_cell's_pressure_r2SCAN_ang3": 8.6, "clean_fault_r2SCAN": {"energy_mJ_per_m2": 610, "expansion_along_the_normal_ang": 0.17, "volume_for_each_site_ang3": 13.37}, "perfect_crystal_r2SCAN": {"space_group": "Pm-3m (221)", "unstrained_cell_to_which_the_indices_refer": {"a_ang": 2.983, "b_ang": 2.983, "c_ang": 2.983, "alpha": 90.0, "beta": 90.0, "gamma": 90.0}, "bulk_modulus_at_fixed_shape_and_sites_GPa": 220}, "structures_r2SCAN": {"about": "The atoms are those nearest the guest, in Å from it, with z along the fault's normal.", "cell_ang": [[0.0, 8.438, 0.0], [-8.95, 0.0, 0.0], [-1.492, 0.559, 23.374]], "at_a_height_of_-1.13_ang": ["Zr 0.000 0.000 0.000", "Ru 1.514 -0.042 -2.139", "Ru -1.522 -0.043 -2.139", "Ru -1.542 2.137 0.086", "Ru 1.542 2.137 0.085", "Ru 1.519 -2.195 0.116", "Ru -1.522 -2.195 0.117", "Ru -0.007 -1.657 2.274", "Al 1.517 0.465 2.435", "Al -1.530 0.464 2.433", "Al -0.004 2.080 -2.151", "Al 3.007 -0.018 -0.054", "Al -3.009 -0.016 -0.052", "Al -0.003 -2.177 -2.125", "Ru -0.008 2.540 2.191", "Ru 2.974 -1.645 2.217", "Ru -2.988 -1.645 2.217", "Al -0.001 4.197 -0.060", "Al 3.000 2.065 -2.138", "Al -3.004 2.065 -2.137", "Al -0.003 -0.047 -4.241", "Al 2.984 -2.166 -2.125", "Al -2.989 -2.167 -2.125", "Ru -0.006 0.471 4.436", "Ru 2.985 2.579 2.212", "Ru -3.001 2.577 2.212", "Al 1.478 -3.780 2.358", "Al -1.494 -3.781 2.359"], "at_the_reference": ["Zr 0.000 0.000 0.000", "Ru 1.541 -2.167 -0.002", "Ru 1.540 2.168 0.000", "Ru -1.540 -2.168 0.000", "Ru -1.541 2.167 0.002", "Ru -1.536 -0.003 2.180", "Ru 1.536 0.003 -2.180", "Ru 1.542 -0.002 2.181", "Ru -1.542 0.002 -2.181", "Al 2.994 0.000 0.001", "Al -2.994 0.000 -0.001", "Al -0.003 -2.120 -2.126", "Al 0.003 2.120 2.126", "Al 0.003 -2.123 2.124", "Al -0.003 2.123 -2.124", "Al 0.000 4.219 0.000", "Al 2.998 -2.118 -2.129", "Al 2.996 2.122 -2.129", "Al -2.996 -2.122 2.129", "Al -2.998 2.118 2.129", "Al 3.002 2.119 2.128", "Al -3.002 -2.119 -2.128", "Al 3.001 -2.122 2.128", "Al -3.001 2.122 -2.128", "Al 0.003 -0.001 4.250", "Al -0.003 0.001 -4.250"]}, "run_times": ["r²SCAN relaxation of the perfect crystal, in the DFT code (2 atoms): 15 s on 8 vCPUs (AMD EPYC).", "a search of a boundary's structures on the learned potential PET-MAD (22 atoms): 35 s on 16 vCPUs (Intel Xeon).", "r²SCAN relaxation of a fault, with single points of it and of the perfect crystal, in the DFT code (22 atoms): 581 s on 16 vCPUs (AMD EPYC).", "a search of a guest's sites and forms on the learned potential PET-MAD (132 atoms): 39 s on 16 vCPUs (Intel Xeon).", "r²SCAN runs of the wide cell without a guest, in the DFT code, 2 runs (132 atoms): 316 to 456 s each on 16 vCPUs (AMD EPYC).", "r²SCAN relaxation and single point of a guest at one site, in the DFT code, 5 runs (132 atoms): 1,282 to 1,338 s each on 16 vCPUs (AMD EPYC, Intel Xeon).", "PBEsol search for the perfect crystal's volume, in the DFT code (2 atoms): 6 s on 8 vCPUs (AMD EPYC).", "PBEsol single points on r²SCAN's structures, in the DFT code, 3 runs (132 atoms): 357 to 612 s each on 16 vCPUs (AMD EPYC).", "RPBE search for the perfect crystal's volume, in the DFT code (2 atoms): 9 s on 8 vCPUs (AMD EPYC).", "RPBE single points on r²SCAN's structures, in the DFT code, 3 runs (132 atoms): 475 to 675 s each on 16 vCPUs (AMD EPYC)."]}